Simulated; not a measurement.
{"material": "F-43m GaN(100) on I23 Bi₁₂GeO₂₀(100)", "family": "junctions of semiconductors and insulators", "design": {"substrate": "Bi12GeO20", "film": "GaN F-43m", "fit": 1}, "method": "One abrupt interface between two stoichiometric slabs in vacuum, at 0 K, with the film strained to the substrate. Indices are on the axes of each space group's standard setting. Each crystal was relaxed beforehand in r²SCAN+rVV10 in VASP. The learned potential PET-MAD ranked its faces and endings, and with D3 chose the arrangement, and but for magnetic metals and some other magnets set the film's thinning and inner displacements and each slab's far face, which DFT holds as they are. r²SCAN+rVV10 in our DFT code (PAW, 480 eV, dipole correction) relaxed up to 6 Å on each side of the interface, and the same atoms of each slab alone, for up to three pairs of endings. The values are those of the pair with the highest work of separation less the cost of its two cuts, which is the potential's less what the bare slabs gain in DFT. Band edges are those of the unstrained bulk crystals in HSE06, plus any spin–orbit shift, lined up by the atoms' potentials in each slab's middle, and followed to the interface along any field there. The spin–orbit shifts of Bi₁₂GeO₂₀ are HSE06's own, on that build. They're how far the whole zone's edges move, against the mean potential, when the coupling is turned on. The spin–orbit shifts of GaN are from r²SCAN in VASP.", "check_against_measurements": {"summary": "The valence offsets were compared with published measurements on 103 pairs, whatever face was measured, and the conduction offsets on 40, many of them derived from measured gaps. They were 0.91 and 0.93 eV off (root mean square). Half of the valence offsets were within 0.38 eV, but 19 missed by over 1 eV, and the worst by 3.9 eV. Sorted afterwards, those with a face that is said to be made neutral by a partly filled plane, or with a warning of a field, did no better than predicting no change, and those with a gap of over 6 eV were about 1.2 eV off. The work and the dipole are unchecked. About a fifth of the library was added after this comparison: most of its magnets, ordered alloys and semimetals, every crystal of over 24 atoms, and those with Pr, Nd or a noble gas.", "properties": {"valence offset": {"bar": "missed, with a mean error in a change of 0.92 eV, against a bar of 0.35 and 1.76 for predicting no change", "least_change_taken_as_resolved": "0.95 eV"}, "conduction offset": {"bar": "missed, with a mean error in a change of 0.70 eV, against a bar of 0.35 and 1.42 for predicting no change", "least_change_taken_as_resolved": "0.95 eV"}}}, "known_limit": "Our DFT code often warns that a k-mesh, which is shifted off Γ, lacks the crystal's symmetry. For 107 bulk crystals with that warning, the HSE06 gaps were within 0.1 eV of VASP's. Its effect on the slabs is untested.", "warnings": ["Only those faces of Bi₁₂GeO₂₀ that have small cells were tried, so it may have one of lower energy.", "Nothing tests how far the two crystals would react in time, or whether this interface could be grown. Other faces, endings or oxygen contents can give very different values."], "caution": "Some of these results are doubtful; see the notes after them.", "substrate": {"formula": "Bi12GeO20", "space_group": "I23", "lattice_lengths_A": [10.113, 10.113, 10.113], "face": "(100)", "cells_in_the_ending": 1, "outer_planes_before_relaxing": "O₂, Bi₄O₂ at 0.5 Å, O₄ at 1.2 Å, Bi₄O₂ at 1.8 Å", "on_the_relaxed_bare_face": "each element's outermost atom lies at a depth of 0.0 Å for Bi, 0.3 Å for O and 3.9 Å for Ge", "hse06_gap_eV": 3.22, "r2scan_rvv10_gap_without_spin_orbit_coupling_eV": 2.82, "spin_orbit_coupling_included": true, "bare_ionisation_energy_eV": 5.65, "bare_electron_affinity_eV": 2.43}, "film": {"formula": "GaN", "space_group": "F-43m", "lattice_lengths_A": [4.497, 4.497, 4.497], "face": "(100)", "cells_in_the_ending": 2, "outer_planes_before_relaxing": "N, Ga₂ at 1.1 Å, N₂ at 2.2 Å", "on_the_relaxed_bare_face": "each element's outermost atom lies at a depth of 0.0 Å for N and 1.2 Å for Ga", "note": "The lattice lengths are the unstrained crystal's, and the bare levels the strained film's.", "hse06_gap_eV": 3.0, "r2scan_rvv10_gap_without_spin_orbit_coupling_eV": 2.14, "spin_orbit_coupling_included": true, "bare_ionisation_energy_eV": null, "bare_electron_affinity_eV": null}, "fit": "10 cells of GaN(100) on 1 of Bi₁₂GeO₂₀(100), in 102.3 Å² and 312 atoms; the film is strained by +0.6% and +0.6% in the plane and −0.6% along its normal", "values": {"valence_offset_eV": 0.41, "conduction_offset_eV": 0.19, "work_of_separation_J_per_m2": null, "shortest_distance_across_A": 1.84, "interface_dipole_eV": null, "alignment": "staggered (type II), with the lower conduction edge in Bi₁₂GeO₂₀ and the higher valence edge in GaN"}, "standard_errors": {}, "definitions": {"valence_offset_eV": "The film's valence edge less the substrate's.", "conduction_offset_eV": "The film's conduction edge less the substrate's.", "work_of_separation_J_per_m2": "The energy to part the interface into two relaxed slabs, with the film still strained.", "shortest_distance_across_A": "The shortest distance between an atom of the substrate and one of the film.", "interface_dipole_eV": "How far joining raises the film's levels against the substrate's, from where a common vacuum level puts them."}, "search": ["Bi₁₂GeO₂₀ ends, before relaxing and in one cell of its face, in O₂, Bi₄O₂ at 0.5 Å, O₄ at 1.2 Å, Bi₄O₂ at 1.8 Å", "GaN(100) is made neutral by a partly filled outer plane, and ends, before relaxing and in 2 cells of its face, in N, Ga₂ at 1.1 Å, N₂ at 2.2 Å"], "other_endings": null, "bonding": "shortest distance across 1.84 Å (Ga–O, the film's atom first); contacts within 1.17 times their covalent radii and 0.7 Å of both atoms' shortest: Ga–O 8.8 per nm² at 1.84–2.02 Å, N–Bi 5.9 per nm² at 2.09–2.37 Å", "structure": {"cell_A": [[10.113, 0.0, 0.0], [0.0, 10.113, 0.0], [0.0, 0.0, 56.0]], "symbols": "O O Bi Bi O O Ge O O Bi Bi O O O O Bi Bi Bi Bi O O O O O O O O Bi Bi Bi Bi O O O O Bi Bi O O Ge O O Bi Bi O O O O Bi Bi Bi Bi O O O O O O O O Bi Bi Bi Bi O O O O Bi Bi O O Ge O O Bi Bi O O O O Bi Bi Bi Bi O O O O O O O O Bi Bi Bi Bi O O O O Bi Bi O O Ge O O Bi Bi O O O O Bi Bi Bi Bi O O O O O O O O Bi Bi Bi Bi O O N Ga Ga N N Ga Ga N N Ga Ga N N Ga Ga N N Ga Ga N N Ga Ga N N Ga Ga N N Ga Ga N N Ga Ga N N Ga Ga N N Ga Ga N N Ga Ga N N Ga Ga N N Ga Ga N N Ga Ga N N Ga Ga N N Ga Ga N N Ga Ga N N Ga Ga N N Ga Ga N N Ga Ga N N Ga Ga N N Ga Ga N N Ga Ga N N Ga Ga N N Ga Ga N N Ga Ga N N Ga Ga N N Ga Ga N N Ga Ga N N Ga Ga N N Ga Ga N N Ga Ga N N Ga Ga N N Ga Ga N N Ga Ga N N Ga Ga N N Ga Ga N N Ga Ga N N Ga Ga N N Ga Ga N N Ga Ga N N Ga Ga N N Ga Ga N N Ga Ga N", "substrate_atoms": 132, "positions_from_the_learned_potential_A": [[8.97, 1.0, 7.56], [1.14, 9.11, 7.56], [8.58, 6.89, 8.78], [1.54, 3.21, 8.78], [6.22, 2.24, 8.45], [3.9, 7.87, 8.46], [0.0, 10.11, 8.4], [3.36, 2.31, 8.96], [6.75, 7.79, 8.96], [1.97, 7.25, 8.39], [8.15, 2.86, 8.4], [9.19, 9.02, 9.47], [0.92, 1.1, 9.47], [2.46, 5.1, 9.62], [7.65, 5.0, 9.63], [3.31, 10.02, 10.09], [6.8, 0.09, 10.09], [4.95, 3.21, 10.04], [5.17, 6.89, 10.04], [1.92, 8.06, 10.37], [8.2, 2.05, 10.37], [9.6, 6.61, 10.71], [0.51, 3.51, 10.71], [4.98, 8.79, 10.96], [5.13, 1.32, 10.96], [6.86, 6.84, 11.67], [3.25, 3.27, 11.66], [9.95, 1.7, 11.64], [0.16, 8.41, 11.64], [8.11, 5.15, 11.69], [2.0, 4.96, 11.68], [7.62, 9.94, 12.04], [2.49, 0.17, 12.04], [3.97, 6.05, 12.45], [6.15, 4.06, 12.45], [3.29, 1.82, 13.29], [6.83, 8.29, 13.29], [1.35, 7.56, 13.32], [8.76, 2.56, 13.32], [5.06, 5.06, 13.44], [8.76, 7.56, 13.56], [1.35, 2.56, 13.56], [6.83, 1.82, 13.59], [3.29, 8.29, 13.59], [4.03, 4.03, 14.46], [6.08, 6.08, 14.46], [7.61, 0.12, 14.79], [2.5, 9.99, 14.79], [8.29, 4.9, 15.21], [1.82, 5.21, 15.21], [9.96, 8.34, 15.27], [0.15, 1.77, 15.27], [7.04, 3.08, 15.42], [3.08, 7.04, 15.42], [4.93, 1.35, 15.94], [5.18, 8.76, 15.94], [9.99, 3.71, 16.0], [0.12, 6.4, 16.0], [1.98, 1.98, 16.52], [8.13, 8.13, 16.52], [4.9, 6.83, 16.67], [5.21, 3.29, 16.67], [3.23, 0.15, 16.73], [6.88, 9.96, 16.73], [2.56, 4.93, 17.15], [7.56, 5.18, 17.15], [9.09, 1.02, 17.47], [1.02, 9.09, 17.47], [8.34, 6.88, 18.34], [1.77, 3.23, 18.34], [6.4, 2.5, 18.37], [3.71, 7.61, 18.37], [0.0, 0.0, 18.5], [3.71, 2.5, 18.62], [6.4, 7.61, 18.62], [1.77, 6.88, 18.65], [8.34, 3.23, 18.65], [9.09, 9.09, 19.52], [1.02, 1.02, 19.52], [2.56, 5.18, 19.85], [7.56, 4.93, 19.85], [3.23, 9.96, 20.27], [6.88, 0.15, 20.27], [4.9, 3.29, 20.32], [5.21, 6.83, 20.32], [1.98, 8.13, 20.48], [8.13, 1.98, 20.48], [9.99, 6.4, 21.0], [0.12, 3.71, 21.0], [4.93, 8.76, 21.05], [5.18, 1.35, 21.05], [7.04, 7.04, 21.57], [3.08, 3.08, 21.57], [9.96, 1.77, 21.73], [0.15, 8.34, 21.73], [8.29, 5.21, 21.78], [1.82, 4.9, 21.78], [7.57, 10.05, 22.22], [2.49, 0.13, 22.18], [3.98, 5.99, 22.52], [6.14, 4.09, 22.51], [3.19, 1.83, 23.35], [6.86, 8.3, 23.35], [1.25, 7.6, 23.47], [8.78, 2.56, 23.36], [5.08, 5.05, 23.56], [8.79, 7.65, 23.69], [1.26, 2.44, 23.67], [6.85, 1.95, 23.88], [3.28, 8.09, 23.82], [4.28, 3.85, 24.58], [5.99, 6.25, 24.48], [7.93, 0.35, 24.96], [2.15, 9.6, 25.01], [8.67, 5.32, 26.62], [1.79, 5.24, 26.57], [0.11, 8.51, 25.18], [9.77, 2.21, 25.32], [7.69, 3.11, 25.61], [2.97, 6.75, 25.43], [5.56, 1.43, 26.41], [4.7, 8.82, 26.19], [0.03, 4.26, 25.5], [0.29, 6.72, 26.16], [1.11, 2.19, 28.35], [9.22, 8.27, 28.39], [4.91, 6.77, 26.66], [5.56, 3.53, 26.7], [3.24, 0.25, 26.69], [7.03, 10.04, 26.87], [3.17, 6.29, 28.36], [7.22, 4.18, 28.39], [8.25, 6.17, 48.44], [5.44, 8.69, 47.23], [6.96, 5.83, 47.23], [7.21, 4.22, 46.14], [6.2, 7.25, 46.14], [8.73, 4.7, 45.01], [5.69, 3.73, 45.01], [8.22, 6.24, 43.91], [5.19, 5.23, 43.9], [7.72, 2.7, 42.78], [6.71, 5.73, 42.78], [7.21, 4.21, 41.67], [6.2, 7.25, 41.67], [4.68, 6.74, 40.55], [7.72, 7.75, 40.55], [8.22, 6.24, 39.43], [5.19, 5.23, 39.43], [5.7, 8.76, 38.31], [6.71, 5.73, 38.31], [7.21, 4.21, 37.2], [6.2, 7.25, 37.2], [8.73, 4.72, 36.08], [5.7, 3.71, 36.08], [8.22, 6.24, 34.96], [5.19, 5.23, 34.96], [5.7, 8.77, 33.85], [6.71, 5.73, 33.86], [7.22, 4.21, 32.74], [6.21, 7.25, 32.74], [4.67, 6.73, 31.67], [7.77, 7.72, 31.65], [8.26, 6.22, 30.51], [5.18, 5.22, 30.54], [9.77, 6.78, 29.32], [6.73, 5.71, 29.44], [6.26, 7.21, 28.35], [4.2, 8.19, 48.44], [1.39, 0.6, 47.23], [2.92, 7.85, 47.23], [3.16, 6.24, 46.14], [2.16, 9.28, 46.14], [4.69, 6.73, 45.01], [1.65, 5.75, 45.01], [4.18, 8.26, 43.91], [1.14, 7.25, 43.9], [3.67, 4.72, 42.78], [2.66, 7.75, 42.78], [3.17, 6.24, 41.67], [2.16, 9.27, 41.67], [0.64, 8.76, 40.55], [3.67, 9.78, 40.55], [4.18, 8.26, 39.43], [1.14, 7.25, 39.43], [1.65, 0.67, 38.31], [2.66, 7.75, 38.31], [3.17, 6.24, 37.2], [2.16, 9.27, 37.2], [4.68, 6.74, 36.08], [1.65, 5.73, 36.08], [4.18, 8.26, 34.96], [1.14, 7.25, 34.96], [1.65, 0.68, 33.85], [2.66, 7.76, 33.85], [3.15, 6.24, 32.74], [2.16, 9.28, 32.73], [0.66, 8.77, 31.6], [3.67, 9.8, 31.63], [4.18, 8.27, 30.52], [1.17, 7.27, 30.46], [5.83, 8.44, 29.62], [2.65, 7.86, 29.33], [2.27, 9.38, 28.29], [6.23, 2.12, 48.44], [3.42, 4.64, 47.23], [4.94, 1.78, 47.23], [5.18, 0.17, 46.14], [4.18, 3.21, 46.14], [6.71, 0.66, 45.01], [3.67, 9.79, 45.01], [6.2, 2.19, 43.91], [3.17, 1.18, 43.9], [5.7, 8.76, 42.78], [4.68, 1.69, 42.78], [5.19, 0.17, 41.67], [4.18, 3.2, 41.67], [2.66, 2.7, 40.55], [5.7, 3.71, 40.55], [6.2, 2.19, 39.43], [3.17, 1.18, 39.43], [3.67, 4.72, 38.31], [4.68, 1.69, 38.31], [5.19, 0.17, 37.2], [4.18, 3.2, 37.2], [6.71, 0.67, 36.08], [3.67, 9.78, 36.08], [6.2, 2.19, 34.96], [3.17, 1.18, 34.96], [3.67, 4.73, 33.86], [4.68, 1.69, 33.85], [5.19, 0.17, 32.74], [4.17, 3.21, 32.74], [2.61, 2.74, 31.64], [5.71, 3.73, 31.66], [6.19, 2.18, 30.51], [3.14, 1.2, 30.53], [7.75, 2.59, 29.33], [4.55, 2.02, 29.59], [4.12, 3.26, 28.3], [2.18, 4.15, 48.44], [9.48, 6.67, 47.23], [0.89, 3.8, 47.23], [1.14, 2.2, 46.14], [0.14, 5.23, 46.14], [2.67, 2.68, 45.01], [9.74, 1.7, 45.01], [2.16, 4.21, 43.91], [9.23, 3.2, 43.9], [1.65, 0.67, 42.78], [0.64, 3.71, 42.78], [1.14, 2.19, 41.67], [0.13, 5.23, 41.67], [8.73, 4.72, 40.55], [1.65, 5.73, 40.55], [2.16, 4.21, 39.43], [9.24, 3.2, 39.43], [9.74, 6.74, 38.31], [0.64, 3.71, 38.31], [1.14, 2.19, 37.2], [0.13, 5.23, 37.2], [2.66, 2.7, 36.08], [9.74, 1.69, 36.08], [2.16, 4.21, 34.96], [9.24, 3.2, 34.96], [9.75, 6.73, 33.85], [0.63, 3.72, 33.85], [1.13, 2.2, 32.74], [0.13, 5.22, 32.73], [8.74, 4.7, 31.6], [1.63, 5.75, 31.59], [2.11, 4.23, 30.48], [9.2, 3.17, 30.49], [3.65, 4.75, 29.41], [0.59, 3.65, 29.33], [0.08, 5.18, 28.25], [0.16, 0.1, 48.44], [7.46, 2.62, 47.23], [8.98, 9.87, 47.23], [9.23, 8.26, 46.14], [8.23, 1.19, 46.14], [0.64, 8.75, 45.01], [7.71, 7.77, 45.01], [0.13, 0.17, 43.91], [7.21, 9.27, 43.9], [9.74, 6.74, 42.78], [8.73, 9.78, 42.78], [9.24, 8.26, 41.67], [8.22, 1.18, 41.67], [6.71, 0.67, 40.55], [9.74, 1.69, 40.55], [0.13, 0.17, 39.43], [7.21, 9.27, 39.43], [7.72, 2.7, 38.31], [8.73, 9.78, 38.31], [9.24, 8.26, 37.2], [8.22, 1.18, 37.2], [0.64, 8.76, 36.08], [7.72, 7.75, 36.08], [0.13, 0.17, 34.96], [7.21, 9.27, 34.96], [7.72, 2.69, 33.85], [8.73, 9.77, 33.85], [9.26, 8.26, 32.74], [8.22, 1.18, 32.74], [6.7, 0.67, 31.64], [9.73, 1.68, 31.62], [0.15, 0.17, 30.52], [7.24, 9.27, 30.55], [1.6, 0.71, 29.34], [8.8, 9.77, 29.37], [8.15, 1.09, 28.27]], "relaxed_positions_A": [[8.97, 1.0, 7.56], [1.14, 9.11, 7.56], [8.58, 6.89, 8.78], [1.54, 3.21, 8.78], [6.22, 2.24, 8.45], [3.9, 7.87, 8.46], [0.0, 10.11, 8.4], [3.36, 2.31, 8.96], [6.75, 7.79, 8.96], [1.97, 7.25, 8.39], [8.15, 2.86, 8.4], [9.19, 9.02, 9.47], [0.92, 1.1, 9.47], [2.46, 5.1, 9.62], [7.65, 5.0, 9.63], [3.31, 10.02, 10.09], [6.8, 0.09, 10.09], [4.95, 3.21, 10.04], [5.17, 6.89, 10.04], [1.92, 8.06, 10.37], [8.2, 2.05, 10.37], [9.6, 6.61, 10.71], [0.51, 3.51, 10.71], [4.98, 8.79, 10.96], [5.13, 1.32, 10.96], [6.86, 6.84, 11.67], [3.25, 3.27, 11.66], [9.95, 1.7, 11.64], [0.16, 8.41, 11.64], [8.11, 5.15, 11.69], [2.0, 4.96, 11.68], [7.62, 9.94, 12.04], [2.49, 0.17, 12.04], [3.97, 6.05, 12.45], [6.15, 4.06, 12.45], [3.29, 1.82, 13.29], [6.83, 8.29, 13.29], [1.35, 7.56, 13.32], [8.76, 2.56, 13.32], [5.06, 5.06, 13.44], [8.76, 7.56, 13.56], [1.35, 2.56, 13.56], [6.83, 1.82, 13.59], [3.29, 8.29, 13.59], [4.03, 4.03, 14.46], [6.08, 6.08, 14.46], [7.61, 0.12, 14.79], [2.5, 9.99, 14.79], [8.29, 4.9, 15.21], [1.82, 5.21, 15.21], [9.96, 8.34, 15.27], [0.15, 1.77, 15.27], [7.04, 3.08, 15.42], [3.08, 7.04, 15.42], [4.93, 1.35, 15.94], [5.18, 8.76, 15.94], [9.99, 3.71, 16.0], [0.12, 6.4, 16.0], [1.98, 1.98, 16.52], [8.13, 8.13, 16.52], [4.9, 6.83, 16.67], [5.21, 3.29, 16.67], [3.23, 0.15, 16.73], [6.88, 9.96, 16.73], [2.56, 4.93, 17.15], [7.56, 5.18, 17.15], [9.09, 1.02, 17.47], [1.02, 9.09, 17.47], [8.34, 6.88, 18.34], [1.77, 3.23, 18.34], [6.4, 2.5, 18.37], [3.71, 7.61, 18.37], [0.0, 0.0, 18.5], [3.71, 2.5, 18.62], [6.4, 7.61, 18.62], [1.77, 6.88, 18.65], [8.34, 3.23, 18.65], [9.09, 9.09, 19.52], [1.02, 1.02, 19.52], [2.56, 5.18, 19.85], [7.56, 4.93, 19.85], [3.23, 9.96, 20.27], [6.88, 0.15, 20.27], [4.9, 3.29, 20.32], [5.21, 6.83, 20.32], [1.98, 8.13, 20.48], [8.13, 1.98, 20.48], [9.99, 6.4, 21.0], [0.12, 3.71, 21.0], [4.93, 8.76, 21.05], [5.18, 1.35, 21.05], [7.04, 7.04, 21.57], [3.08, 3.08, 21.57], [9.96, 1.77, 21.73], [0.15, 8.34, 21.73], [8.29, 5.21, 21.78], [1.82, 4.9, 21.78], [7.53, 10.08, 22.24], [2.47, 0.13, 22.17], [4.0, 6.01, 22.53], [6.11, 4.06, 22.54], [3.15, 1.84, 23.35], [6.81, 8.31, 23.37], [1.24, 7.56, 23.45], [8.75, 2.47, 23.38], [5.05, 5.03, 23.58], [8.76, 7.68, 23.67], [1.22, 2.43, 23.67], [6.81, 1.89, 23.77], [3.26, 8.07, 23.81], [4.16, 3.89, 24.59], [6.0, 6.21, 24.52], [7.56, 0.19, 24.98], [2.09, 9.54, 25.0], [8.67, 5.27, 26.63], [1.8, 5.2, 26.58], [0.09, 8.46, 25.19], [9.68, 2.06, 25.4], [7.63, 2.86, 25.64], [2.97, 6.78, 25.46], [5.43, 1.21, 27.62], [4.74, 8.76, 26.17], [0.0, 4.06, 25.66], [0.26, 6.59, 26.0], [1.17, 2.24, 28.31], [9.26, 8.29, 28.35], [4.9, 6.68, 26.65], [5.49, 3.38, 26.76], [3.27, 0.17, 26.66], [7.07, 9.92, 27.04], [3.15, 6.33, 28.34], [7.18, 4.16, 28.34], [8.28, 6.2, 48.41], [5.47, 8.72, 47.2], [6.99, 5.86, 47.2], [7.24, 4.25, 46.11], [6.24, 7.28, 46.11], [8.77, 4.73, 44.98], [5.72, 3.76, 44.98], [8.26, 6.27, 43.88], [5.22, 5.26, 43.87], [7.75, 2.73, 42.75], [6.74, 5.76, 42.75], [7.24, 4.24, 41.64], [6.23, 7.28, 41.64], [4.72, 6.77, 40.52], [7.75, 7.78, 40.52], [8.26, 6.27, 39.4], [5.22, 5.25, 39.4], [5.73, 8.79, 38.28], [6.74, 5.76, 38.28], [7.24, 4.24, 37.17], [6.23, 7.28, 37.17], [8.76, 4.75, 36.05], [5.73, 3.74, 36.05], [8.26, 6.27, 34.93], [5.22, 5.25, 34.93], [5.73, 8.8, 33.82], [6.74, 5.75, 33.82], [7.24, 4.23, 32.71], [6.24, 7.28, 32.71], [4.7, 6.76, 31.65], [7.8, 7.75, 31.61], [8.27, 6.24, 30.47], [5.2, 5.26, 30.53], [9.79, 6.8, 29.3], [6.73, 5.71, 29.41], [6.27, 7.21, 28.31], [4.23, 8.22, 48.41], [1.42, 0.63, 47.2], [2.95, 7.88, 47.2], [3.19, 6.27, 46.11], [2.19, 9.31, 46.11], [4.72, 6.76, 44.98], [1.68, 5.78, 44.98], [4.21, 8.29, 43.88], [1.18, 7.28, 43.87], [3.7, 4.75, 42.75], [2.69, 7.78, 42.75], [3.2, 6.27, 41.64], [2.19, 9.3, 41.64], [0.67, 8.79, 40.52], [3.7, 9.8, 40.52], [4.21, 8.29, 39.4], [1.18, 7.28, 39.4], [1.68, 0.7, 38.28], [2.69, 7.78, 38.28], [3.2, 6.27, 37.17], [2.19, 9.3, 37.17], [4.72, 6.77, 36.05], [1.68, 5.76, 36.05], [4.21, 8.29, 34.93], [1.18, 7.28, 34.93], [1.68, 0.71, 33.82], [2.69, 7.79, 33.82], [3.17, 6.27, 32.72], [2.21, 9.31, 32.7], [0.7, 8.8, 31.59], [3.71, 9.85, 31.57], [4.2, 8.3, 30.49], [1.19, 7.3, 30.45], [5.85, 8.46, 29.59], [2.65, 7.89, 29.3], [2.25, 9.4, 28.25], [6.26, 2.15, 48.41], [3.45, 4.67, 47.2], [4.97, 1.81, 47.2], [5.22, 0.2, 46.11], [4.21, 3.24, 46.11], [6.74, 0.69, 44.98], [3.7, 9.82, 44.98], [6.23, 2.22, 43.88], [3.2, 1.21, 43.87], [5.73, 8.79, 42.75], [4.72, 1.71, 42.75], [5.22, 0.2, 41.64], [4.21, 3.23, 41.64], [2.69, 2.73, 40.52], [5.73, 3.74, 40.52], [6.23, 2.22, 39.4], [3.2, 1.21, 39.4], [3.7, 4.75, 38.28], [4.72, 1.71, 38.28], [5.22, 0.2, 37.17], [4.21, 3.23, 37.17], [6.74, 0.7, 36.05], [3.7, 9.8, 36.05], [6.23, 2.22, 34.93], [3.2, 1.21, 34.93], [3.7, 4.74, 33.82], [4.71, 1.72, 33.82], [5.22, 0.2, 32.7], [4.2, 3.23, 32.7], [2.68, 2.75, 31.57], [5.73, 3.72, 31.6], [6.24, 2.21, 30.44], [3.23, 1.24, 30.44], [7.8, 2.57, 29.28], [4.67, 1.94, 29.34], [4.07, 3.41, 28.31], [2.21, 4.18, 48.41], [9.51, 6.7, 47.2], [0.92, 3.83, 47.2], [1.17, 2.22, 46.11], [0.17, 5.26, 46.11], [2.7, 2.71, 44.98], [9.77, 1.73, 44.98], [2.19, 4.24, 43.88], [9.27, 3.23, 43.87], [1.68, 0.7, 42.75], [0.67, 3.74, 42.75], [1.18, 2.22, 41.64], [0.17, 5.25, 41.64], [8.76, 4.75, 40.52], [1.68, 5.76, 40.52], [2.19, 4.24, 39.4], [9.27, 3.23, 39.4], [9.77, 6.77, 38.28], [0.67, 3.74, 38.28], [1.18, 2.22, 37.17], [0.17, 5.25, 37.17], [2.69, 2.73, 36.05], [9.77, 1.71, 36.05], [2.19, 4.24, 34.93], [9.27, 3.23, 34.93], [9.77, 6.76, 33.82], [0.67, 3.74, 33.82], [1.18, 2.23, 32.7], [0.15, 5.25, 32.7], [8.76, 4.71, 31.57], [1.65, 5.78, 31.58], [2.12, 4.27, 30.48], [9.23, 3.19, 30.46], [3.64, 4.82, 29.44], [0.62, 3.69, 29.32], [0.1, 5.22, 28.24], [0.19, 0.13, 48.41], [7.49, 2.65, 47.2], [9.01, 9.9, 47.2], [9.26, 8.29, 46.11], [8.26, 1.22, 46.11], [0.68, 8.78, 44.98], [7.74, 7.8, 44.98], [0.17, 0.2, 43.88], [7.24, 9.3, 43.87], [9.77, 6.77, 42.75], [8.76, 9.8, 42.75], [9.27, 8.29, 41.64], [8.26, 1.21, 41.64], [6.74, 0.7, 40.52], [9.77, 1.71, 40.52], [0.17, 0.2, 39.4], [7.24, 9.3, 39.4], [7.75, 2.73, 38.28], [8.76, 9.8, 38.28], [9.27, 8.29, 37.17], [8.26, 1.21, 37.17], [0.67, 8.79, 36.05], [7.75, 7.78, 36.05], [0.17, 0.2, 34.93], [7.24, 9.3, 34.93], [7.75, 2.72, 33.82], [8.76, 9.8, 33.82], [9.29, 8.29, 32.71], [8.25, 1.2, 32.7], [6.73, 0.71, 31.58], [9.77, 1.71, 31.59], [0.22, 0.21, 30.51], [7.29, 9.3, 30.49], [1.66, 0.77, 29.31], [8.9, 9.79, 29.36], [8.35, 1.11, 28.2]], "largest_force_eV_per_A": 0.039}, "notes_on_the_results": {"warnings": ["Alone, the slab of GaN has states deep in its gap, as a face that isn't fully reconstructed does. Its bare levels, the dipole and the work may therefore be far from a real surface's, and so may the line-up where the crystals hardly bond.", "The joined cell has rearranged, moving an atom of O in Bi₁₂GeO₂₀ by 2.1 Å, and another search could end elsewhere.", "The crystals have begun to react or mix, and the values include that. These atoms have lost at least half of their shortest bonds to their own crystal, and are bonded to the other: 2 O of Bi₁₂GeO₂₀ (from Bi to Ga).", "Alone, the slab of Bi₁₂GeO₂₀ has rearranged, moving an atom of O by 2.0 Å. Its bare levels are that slab's, and the work is measured against it.", "The comparison with measurements had no search of the whole zone, and took every spin–orbit shift from r²SCAN, so it doesn't test how the edges of Bi₁₂GeO₂₀ are found here."], "why_null": "Values of bare_ionisation_energy_eV, bare_electron_affinity_eV, work_of_separation_J_per_m2, interface_dipole_eV and other_endings that aren't known to be sound are left out."}, "run_times": ["structure search with the learned potential PET-MAD and D3 (312 atoms): 3,239 s on 16 vCPUs (AMD EPYC).", "r²SCAN+rVV10 potentials and edges of a bulk crystal in our DFT code, 2 runs (2 to 33 atoms): 6 to 10 s each on 16 vCPUs (AMD EPYC).", "HSE06 band edges of a bulk crystal in our DFT code (33 atoms): 19 s on 60 vCPUs (AMD EPYC).", "HSE06 band edges of a bulk crystal in our DFT code (2 atoms): 4 s on 16 vCPUs (AMD EPYC).", "r²SCAN+rVV10 relaxation of a slab in our DFT code, 7 runs (132 to 312 atoms): 106 to 2,389 s each on 16 vCPUs (AMD EPYC, Intel Xeon).", "r²SCAN+rVV10 single point of a slab in our DFT code, 7 runs (132 to 312 atoms): 62 to 605 s each on 16 vCPUs (AMD EPYC, Intel Xeon).", "HSE06 band edges of Bi₁₂GeO₂₀, at listed points and over the zone, in our DFT code (33 atoms): 41 s on 16 vCPUs (AMD EPYC).", "HSE06 band edges of Bi₁₂GeO₂₀ over the zone, without and with spin–orbit coupling, each started from r²SCAN, in our DFT code (33 atoms): 782 s on 16 vCPUs (Intel Xeon).", "HSE06 band edges of GaN, at listed points and over the zone, in our DFT code (2 atoms): 10 s on 16 vCPUs (Intel Xeon)."]}